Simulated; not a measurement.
{"step": "Zn–O + H₂ → Zn–H + H–O", "site": "one of the stack's own Zn–O bonds", "place": "0.6 Å into the amorphous InGaZnO₄ from interface 2, amorphous InGaZnO₄ over amorphous SiO₂", "stack": "amorphous SiO₂ on amorphous InGaZnO₄ (model 2)", "series": ["the step X–Y + H₂ → X–H + H–Y (X and Y are the bond's own atoms), at the bonds of one interface in a stack of amorphous SiO₂ on amorphous InGaZnO₄ (model 2), at interface 2, amorphous InGaZnO₄ over amorphous SiO₂"], "model": "The clean cell has 245 atoms and is 11.0 × 11.0 Å in the plane. It repeats 14 Å of amorphous InGaZnO₄ and 13 Å of amorphous SiO₂, with no vacuum. The periodic stack has 14 Å of amorphous InGaZnO₄ and 13 Å of amorphous SiO₂, with two abrupt interfaces and no hydrogen. Both glasses were melted and quenched together, with walls to keep their cations from mixing, on the learned potential NEP89, and then annealed on the learned potential PET-MAD, while a restraint kept the layers from polarising along the normal. This one was chosen from 8 that r²SCAN relaxed, by their energies, gaps, built-in fields and odd coordinations. r²SCAN aged it by keeping whichever of 280 local disturbances lowered it, and relaxed its atoms and its period at a fixed area. It is one model of many possible local structures.", "method": "Plane-wave PAW DFT, with waves that fade out about a cutoff of 510 eV and end at 561, the one k-point (¼, ¼, ¼) and 0.01 eV of Gaussian smearing. A model of springs sketched routes for this step, with its possible partners and the sides from which they meet. PET-MAD and another learned potential followed those, and proposed 2 routes. The meta-GGA r²SCAN took a single point at each one's top, and relaxed the ends of each, with all atoms free in a fixed lattice.", "no_result": "No barrier could be calculated, as no route that was tried had both two stable ends and a converged band.", "each_route_in_r²SCAN": ["Its end relaxed to the start's bonds, or most of the way.", "Its end relaxed to the start's bonds, or most of the way."], "what_one_route's_ends_relaxed_to_in_r²SCAN": {"start": [{"atom": "H246", "bonds_angstrom": {"H247": 0.747}}, {"atom": "H247", "bonds_angstrom": {"H246": 0.747}}, {"atom": "Zn41", "bonds_angstrom": {"O219": 1.877, "O189": 1.899, "O139": 2.04, "O61": 2.191}, "bond_angles_degrees": [90.7, 99.5, 101.7, 113.2, 117.8, 132.0]}, {"atom": "O61", "bonds_angstrom": {"Si148": 1.677, "Si142": 1.716, "Zn41": 2.191}, "bond_angles_degrees": [106.5, 112.6, 140.5]}], "end": [{"atom": "H246", "bonds_angstrom": {"H247": 0.743}}, {"atom": "H247", "bonds_angstrom": {"H246": 0.743}}, {"atom": "Zn41", "bonds_angstrom": {"O189": 1.899, "O219": 1.903, "O139": 2.019, "O61": 2.234}, "bond_angles_degrees": [89.9, 98.5, 102.9, 112.3, 115.3, 137.6]}, {"atom": "O61", "bonds_angstrom": {"Si148": 1.681, "Si142": 1.717, "Zn41": 2.234}, "bond_angles_degrees": [109.0, 111.0, 139.0]}]}, "run_times": ["r²SCAN relaxation (245 atoms): 64 s on 16 vCPUs (AMD EPYC).", "r²SCAN single point with a search for lower states in the DFT code (245 atoms): 119 s on 16 vCPUs (AMD EPYC).", "sketches of the reaction's routes from a model of springs: 4 s on 2 vCPUs (AMD EPYC).", "searches for saddles and their ends with a learned potential, and not DFT (247 atoms): 68 s on one shared H100.", "search of the reaction's routes with the learned potential PET-MAD (247 atoms): 835 s on 16 vCPUs (Intel Xeon).", "r²SCAN single point, 2 runs (247 atoms): 46 to 54 s each on 16 vCPUs (AMD EPYC).", "r²SCAN relaxation of a reaction's end in the DFT code, 4 runs (247 atoms): 85 to 411 s each on 16 vCPUs (AMD EPYC, Intel Xeon)."]}